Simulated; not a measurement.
{"film": "amorphous In–Ga–Zn oxide (In:Ga:Zn = 1:2:1)", "defect": "an added N₂ molecule", "series": "N₂ molecules in amorphous In–Ga–Zn oxide (In:Ga:Zn = 1:2:1), from site to site", "method": "Plane-wave PAW DFT in our DFT code, at the one k-point (¼, ¼, ¼) and at the film's own fixed lattice. r²SCAN found the structures, with the middle of a smooth cutoff at 330 eV in the searches and then at 540 eV. HSE06, DD-PBE0 and HISS are single points at those structures, at 510 eV. DD-PBE0 has 1/ε∞ = 0.287 of exact exchange, by the film's calculated ε∞, and HISS is a double range-separated hybrid. An even number of electrons was relaxed without spin, and then tested for a lower magnetic state in r²SCAN, but not in the hybrids. \"HSE06, relaxed\" is no single point, but has each structure converged again in HSE06. At each charge DFT relaxed starting structures about the site. Where a first round of those gave a form of the wanted sort, with an even number of electrons, a learned potential proposed more. The lowest form of that sort was taken, which needn't be the lowest in the cell. Where hops were searched, it then settled, step by step, into any lower minimum that it reaches with its charge kept, either over less than 0.2 eV or, if that minimum is no hop away, by a way no higher than its lowest hop. The film wasn't annealed about it. Only whole, neutral N₂ was searched. The first starts lay within about 3.5 Å of the chosen O, and were followed wherever they relaxed to. No dispersion correction was added, which would lower a molecule's energy in the film. Its turning and rattling are treated as harmonic vibrations, which is crude in a wide void. A formation energy counts from the free molecule at rest. The edges are from a 2×2×2 mesh through Γ. Electrons that spread over more than a quarter of the atoms are the band's, and give no value. Atoms' charges and spins, lengths and harmonic wavenumbers are r²SCAN's, the last with all but the defect's own atoms held. A free energy adds the ideal gases, those atoms' modes and an O₂'s spin states, less the chosen O's three modes for each O of the film that those atoms include or replace, and no other change in the film's vibrations or edges. To see whether the glass itself had relaxed, each of r²SCAN's forms was undone and relaxed, which can miss a gain. A form one hop away wasn't, and may include one. It's the end of a hop that was recorded, and others may end lower. In, Ga and Zn count as bonded to O, F or N within 2.65, 2.35 and 2.5 Å, and to Cl within 0.35 more. Two anions are bonded within 2.1 Å, or 2.3 with Cl. A metal's count of O leaves out an added O₂. Its bond to O is broken or made if it passes that length by 0.15 Å on both sides. Coordinates are in Å from the middle of the defect's anions, or from the O that has most of a lone hole, as are a form's distances to the chosen site and to other forms. The film's change leaves out any atom that is added or taken out, with its bonds.", "film's_making": "The film is modelled by 8 cubic, periodic and stoichiometric cells of 171 atoms, with no surface and no hydrogen of their own. A learned potential cooled each from a melt, at 10 K/ps from 1,900 to 700 K, at no pressure. r²SCAN relaxed the cells to zero pressure, though a cube keeps a shear stress of about 1 GPa, and aged them: it put a vacancy (neutral, and +2) or a proton at each O, or a hydride beside each metal atom, relaxed, undid that and relaxed again, and kept any form that was over 0.04 eV lower with no O–O or metal–metal bond. A wider search can still find lower ones. A sputtered or ALD film isn't made so, and its structure may differ.", "known_errors": "At 30 sites of ten such defects in three compositions, r²SCAN's search was repeated with up to twice the starts and other random shakes. Of their 55 forms, 51 kept their energy within 0.05 eV. The other four differed by 0.3 to 0.5 eV (20 to 35% of r²SCAN's mean gap), two each way, so a search can miss a lower form. In cells four times as large, relaxed again in r²SCAN at the lower cutoff and with no new search, 55 formation energies moved by 0.13 eV, and 39 levels by 0.12 (root mean squares; both about 9% of that gap). Those of charged added O, of two holes and of two trapped electrons moved by up to 0.5. At the same structures, 16 r²SCAN levels differed in VASP by 0.04 eV, and 47 formation energies by 0.08 (root mean squares; 3 and 6% of that gap).", "lab_check": "No energy or level of this defect in an amorphous film was compared with a measurement, so those and their trends with composition are unchecked.", "cell": {"atoms": "In18 Ga36 Zn18 O99", "side_Å": 12.93, "film's_density_g/cm³": 5.66}, "site": "cell 8, site 106, an O that was chosen beside its cell's widest void", "cell's_gap_eV": {"r²SCAN": 1.71, "HSE06": 2.87, "DD-PBE0": 3.94, "HISS": 3.82, "HSE06, relaxed": 2.92}, "charges": [{"charge": "0", "starting_structures": "27", "it_is": "an N₂ molecule", "bonds": ["N–N at 1.094 Å"], "its_anions": [{"atom": "N", "its_metals_(and_how_many_O_each_has)": "none", "Bader_charge_e": 0.01}, {"atom": "N", "its_metals_(and_how_many_O_each_has)": "none", "Bader_charge_e": -0.07}], "from_the_chosen_site_Å": 2.69, "film's_change": {"furthest_move": "O by 0.24 Å"}, "atoms_within_3.5_Å_xyz": "N -0.31 -0.06 0.45; N 0.31 0.06 -0.45; O -0.49 -2.65 0.69; O -1.18 -1.68 -1.97; O 1.71 2.09 0.89; O 2.19 -0.78 1.70; O -1.67 1.46 -1.93; Ga 1.80 0.93 2.30; O -1.66 2.31 1.15; Ga 0.05 2.90 1.04; O -2.97 -0.97 -0.39; Ga -2.41 -0.27 -2.24; Ga -2.01 -2.62 -0.43; Ga -0.12 2.29 -2.47; O 0.26 1.19 3.23", "its_own_atoms'_wavenumbers_cm⁻¹": [2392, 244, 211, 175, 139, 65], "formation_energy_eV": {"r²SCAN": 0.52, "HSE06": 0.85, "DD-PBE0": 0.82, "HISS": 0.75, "HSE06, relaxed": 0.84}, "to_add_for_a_free_energy_eV": {"against": "1 bar of N₂", "100 °C": 0.57}}], "note_on_the_runs": "A run of rough relaxations has up to four, with the time of all and the steps of the longest.", "run_times": ["rough r²SCAN relaxations of a search, in our DFT code, 8 runs (171 to 173 atoms): 95 to 1,200 s each on 4 vCPUs (AMD EPYC, Intel Xeon).", "relaxations with a learned potential, and not DFT (173 atoms): 7 s on one shared H100.", "r²SCAN relaxation and single point, in our DFT code, 2 runs (171 to 173 atoms): 171 to 301 s each on 8 vCPUs (AMD EPYC, Intel Xeon).", "single points in HSE06, DD-PBE0, HISS, with the search for lower states, in our DFT code (173 atoms): 82 s on one H100.", "HSE06 relaxation and single point, in our DFT code (173 atoms): 35 s on one H100.", "r²SCAN force constants by finite differences, in our DFT code, 2 runs (171 to 173 atoms): 311 to 416 s each on 8 vCPUs (AMD EPYC, Intel Xeon).", "the molecule N₂ in each method, with its modes, in our DFT code (2 atoms): 206 s on 8 vCPUs (AMD EPYC).", "rough r²SCAN relaxations of a search, in our DFT code (171 atoms): 32 s on 8 vCPUs (AMD EPYC).", "single points in HSE06, DD-PBE0, HISS, with the search for lower states, in our DFT code (171 atoms): 49 s on one H200.", "HSE06 relaxation and single point, in our DFT code (171 atoms): 24 s on one H200.", "single points in r²SCAN, HSE06, DD-PBE0, HISS, with the search for lower states, in our DFT code (171 atoms): 123 s on one H200.", "single points in HSE06, with the search for lower states, in our DFT code (171 atoms): 39 s on one H200."]}